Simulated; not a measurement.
{"formula": "YCmCl6", "space_group": "C2", "property": "effective masses", "method": {"name": "r²SCAN+rVV10 without spin–orbit coupling or phonons, as the bare bands' conductivity masses, averaged over each edge's carriers at 300 K", "program": "The DFT code and BoltzTraP2 26.3.1", "known_error": "We have no test on magnets or on bands as narrow as its electrons', whose masses depend strongly on the functional, and whose real carriers often hop as small polarons."}, "notes": ["The layers lie in the ab plane.", "A carrier's mass is the harmonic mean over directions.", "The distance to the next band is the least at one k-point, among the states within 0.1 eV of the edge.", "A density-of-states mass is that of one band with both spins which would hold as many carriers.", "The moments are held in their order, which a real crystal may have lost at 300 K. Another order, even of nearly the same energy, can halve or double a heavy mass.", "Values are capped at 50 mₑ. A heavier mass is only rough, and the interpolation's noise can make it far too light.", "In reality an actinide's 5f bands are much changed by spin–orbit coupling and by correlation, which are left out, so the figures for any edge that is made of them are only a rough guide.", "Coordinates of k are in the reciprocal axes of the conventional cell.", "The remaining notes are on the crystal's structure and ground state.", "Nearly all the compounds of Cm from which the hull is built are copies of like elements' compounds, so a missing competing phase is likelier than usual.", "The gap of a halide in r²SCAN+rVV10 is typically 25 to 35% too narrow, by our tests.", "With spin–orbit coupling a gap in r²SCAN+rVV10 is usually too narrow, so it needn't be nearer the real one than the gap without.", "r²SCAN+rVV10 can choose the wrong magnetic order, or give one to a crystal that really has none."], "caution": "Some of these results are doubtful; see the notes after them.", "values": {"electron_mass_mₑ": "over 50", "electron_masses_by_direction_mₑ": {"at 2° from [101]": "over 50", "across that direction": "over 50"}, "electron_mass_within_layers_mₑ": "over 50", "electron_density_of_states_mass_mₑ": 18, "effective_density_of_conduction_states_at_300_K_per_cm3": 1.9e+21, "conduction_bottom_at": "zone-boundary point k = (0, 1, 0.5)", "distance_to_the_next_conduction_band_of_its_spin_eV": 0.08, "distance_to_the_conduction_bottom_of_the_other_spin_eV": 0.64, "hole_mass_mₑ": 2.5, "hole_masses_by_direction_mₑ": {"at 11° from the normal to the ab plane": 1.3, "along b": 4.3, "at 11° from a": 5.1}, "hole_mass_within_layers_mₑ": 4.5, "hole_density_of_states_mass_mₑ": 1.7, "effective_density_of_valence_states_at_300_K_per_cm3": 5.3e+19, "valence_top_at": "Γ", "distance_to_the_next_valence_band_of_its_spin_eV": 0.13, "distance_to_the_valence_top_of_the_other_spin_eV": 0.58}, "structure": {"cell": {"a": 6.979, "b": 12.029, "c": 6.32, "beta": 111.48}, "sites": [["Y", "2a", 0, 0, 0], ["Cm", "2a", 0, 0.3326, 0], ["Cl", "4c", 0.2198, 0.1625, 0.2566], ["Cl", "4c", 0.2347, 0.9906, 0.7542], ["Cl", "4c", 0.2449, 0.3465, 0.7515]], "relaxed_in": "r²SCAN+rVV10", "starting_structure": "a guess, made by putting other elements into another crystal's structure, with its cell estimated from like compounds, by learned potentials and a fit to DFT's volumes"}, "ground_state": {"method": "r²SCAN+rVV10", "program": "dft", "energy_above_hull_meV_per_atom": 68, "magnetic_order": "ferromagnetic", "kind_of_order_is_decided_in_this_method": false}, "notes_on_the_results": {"notes": ["Electrons, whose edge lies at the zone-boundary point k = (0, 1, 0.5): 300 mₑ at 2° from [101] and 170 across that direction, with a harmonic mean of 200. Within the layers the mass runs from 170 mₑ along b to 200 along a, with a harmonic mean of 190. Their density-of-states mass, that of one band with both spins which would hold as many carriers as all their valleys do, is 17.7 mₑ. At the edge's own wavevector, the next band of its spin lies 0.16 eV higher. Among the states within 0.1 eV of the edge, that vertical distance falls to about 0.08 eV. The other spin's edge lies about 0.64 eV higher.", "HSE06 puts the conduction bottom at zone-boundary point k = (0, 1, 0), so the electrons' masses may differ from these.", "The remaining notes are on the crystal's structure and ground state.", "The magnetic order is undecided, since the lowest states are too close to rank with confidence.", "The gap depends on the order: in r²SCAN+rVV10 and on the same k-points, another state, with opposed spins and no net moment, has a gap that is 0.09 eV wider."]}, "run_times": {"this_property": ["r²SCAN+rVV10 single point with band energies, 5 runs (8 atoms, 192 k-points, spin-polarised): from 73 s (bands at 58 k-points) to 1.9 min (bands at 320 k-points) on 16 vCPUs (Intel Xeon), summing to 8.7 min.", "BoltzTraP2, band interpolation and Boltzmann transport (8 atoms, 10 bands, 265 irreducible k-points): 8 s on 4 vCPUs (Intel Xeon).", "Together these used 2.3 vCPU-hours."]}}